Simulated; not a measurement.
{"series": "Adsorption of the radicals CH3, NH2, OH and F on fluorinated bixbyite In₂O₃(111), with 3.4 bridging F per nm²", "what_changes": "the element", "about": "These values are gathered from the members' own records, and the series may have further members that aren't given here. A pair of members is compared in the methods that have both. The methods disagree on it if two put it in opposite orders, each by more than any stated margin, and it's otherwise too close to tell if one is within that margin. Signs are counted likewise. A percentage is null where the mean size is within the margin. Agreement between methods doesn't show that they're right.", "quantities": [{"quantity": "adsorption energy, in eV", "methods_and_checks": ["Plane-wave PAW DFT, with one adsorbate in a periodic slab's cell. A learned potential proposed the poses, r²SCAN+rVV10 relaxed the best, and the other functionals took its lowest structure, which they relaxed again on metals and left as it was elsewhere, so another form may be lower in them. Each value is for the lowest structure found in which the adsorbate stays whole, counted from the clean slab and the free adsorbate, and is negative for binding. A member that reacted in every start, or in effect in its lowest structure, is missing. Reactions weren't searched for and no barrier was calculated, so a member with no remark on a lower product may be only metastable too. Members can also differ in their cell, as each one's coverage shows, and unlike surfaces in their slab's thickness and in how fully they're ended."], "members": [{"member": "NH2", "note": "0.6 per nm²; N bonded to the surface's In at 2.25 Å, hydrogen-bonded; its class is unchecked against measurements", "r²SCAN+rVV10": -1.15, "rev-vdW-DF2": -1.09, "RPBE-D3": -0.91, "HSE06-D3": -1.06, "ωB97M-V": -1.05}, {"member": "OH", "note": "0.6 per nm²; O bonded to the surface's In at 2.27 Å; its class is unchecked against measurements", "r²SCAN+rVV10": -1.3, "rev-vdW-DF2": -1.37, "RPBE-D3": -1.11, "HSE06-D3": -0.95, "ωB97M-V": -0.92}, {"member": "F", "note": "0.6 per nm²; F bonded to the surface's In at 2.36 Å; this state may have a partly filled band, so its energy may depend more than usual on the coverage; its class is unchecked against measurements; its own record has a doubt", "r²SCAN+rVV10": -2.29, "rev-vdW-DF2": -2.52, "RPBE-D3": -2.13, "HSE06-D3": -1.37}], "agreement": {"margin": 0.05, "all methods": {"on_each_member's_sign": {"agree": 3, "disagree": 0}, "on_each_pair's_order": {"agree": 2, "disagree": 1}}, "rev-vdW-DF2 against r²SCAN+rVV10": {"on_each_member's_sign": {"agree": 3, "disagree": 0}, "on_each_pair's_order": {"agree": 3, "disagree": 0}, "mean_difference": -0.08, "mean_absolute_difference_as_percent_of_the_mean_size": 7.6, "mean_absolute_difference_in_changes_between_members_as_percent_of_their_mean_size": 25.4}, "RPBE-D3 against r²SCAN+rVV10": {"on_each_member's_sign": {"agree": 3, "disagree": 0}, "on_each_pair's_order": {"agree": 3, "disagree": 0}, "mean_difference": 0.197, "mean_absolute_difference_as_percent_of_the_mean_size": 12.4, "mean_absolute_difference_in_changes_between_members_as_percent_of_their_mean_size": 7.0}, "HSE06-D3 against r²SCAN+rVV10": {"on_each_member's_sign": {"agree": 3, "disagree": 0}, "on_each_pair's_order": {"agree": 2, "disagree": 1}, "mean_difference": 0.453, "mean_absolute_difference_as_percent_of_the_mean_size": 28.7, "mean_absolute_difference_in_changes_between_members_as_percent_of_their_mean_size": 72.8}, "ωB97M-V against r²SCAN+rVV10": {"on_each_member's_sign": {"agree": 2, "disagree": 0}, "on_each_pair's_order": {"agree": 0, "disagree": 1}, "mean_difference": 0.24, "mean_absolute_difference_as_percent_of_the_mean_size": 19.6, "mean_absolute_difference_in_changes_between_members_as_percent_of_their_mean_size": 186.7}}}]}